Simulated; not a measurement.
{"subject": "Diffusion of Cu's own atoms along the Σ5 (310)[001] symmetric tilt boundary of Cu (fcc)", "series": ["Solutes and the host's own atoms diffusing along the Σ5 (310)[001] symmetric tilt boundary of Cu (fcc), in which the moving element changes", "Diffusion of the host's own atoms along grain boundaries of Cu (fcc), in which the boundary changes", "Diffusion of the host's own atoms along the Σ5 (310)[001] symmetric tilt boundary of metals, in which the host changes"], "method": "Plane-wave PAW r²SCAN, at a cutoff of 450 eV, with no spin–orbit coupling, zero-point energy, tunnelling or entropy. The periodic cell has 160 sites and one defect, 9.1 Å from its images. Its size is fixed, as are the atoms at its second boundary, 11.6 Å away. The perfect crystal's cell has 108 sites, and meshes that are about as dense. A learned potential proposed the defect's forms and the hops between them, some of several atoms at once, within about 4.5 Å of the boundary. An optimiser of ours then relaxed on r²SCAN's forces the forms that might be lowest, and the forms and saddles of the lowest routes, aiming at 0.03 eV/Å, on 4 k-points and with a Gaussian smearing of 0.25 eV. Those runs had no spin. Each relaxed hop was traced from end to end, in steps that move no atom by more than about 1 Å, so a short one may have no points but its ends and its top. No frequencies were calculated. Each energy is a single point on 32 k-points, with a search for lower electronic states, extrapolated from a smearing of 0.15 eV. There the program solves a few k-points and interpolates to the rest, and the search's trials take a coarser mesh. The other methods are such single points on r²SCAN's deciding structures, on 32 k-points, scaled to their own volume of Cu: PBEsol (360 eV, lengths × 0.9964) and RPBE (360 eV, lengths × 1.0269). Lengths, charges and moments are r²SCAN's. A route is a chain of hops that carries the defect on without end, at least partly along the named direction, and its migration barrier is its highest point over that defect's lowest form. An activation energy adds the cost of forming that defect, with the host's atoms taken from or given to the perfect crystal.", "known_errors": "In random cases without a gap, a second search, twice as hard and on another potential, changed the easiest direction's value by 0.03 eV on average (2% of the mean value), and by over 0.1 eV in 4 of 32, and the other direction's by 0.02 eV on average (1% of the mean value), and by over 0.1 eV in 3 of 32. In tests, mostly of metals' grain boundaries, a new search in a cell of about twice the area changed the easiest direction's value by 0.15 eV on average (8% of the mean value), and by over 0.1 eV in 7 of 12, and the other direction's by 0.13 eV on average (6% of the mean value), and by over 0.1 eV in 3 of 11. One ordered boundary or interface at 0 K isn't a real one, which is more disordered and has many routes.", "lab_check": "This sort missed its lab check, of activation energies in metals. Differences between guests in one metal were off by 0.41 eV, or 148% of their measured size. Differences between metals' self-diffusion were off by 0.50 eV, or 54% of their measured size. Most guests' measurements are of the triple product, which includes segregation, and were compared with the route's top over the guest in the perfect crystal. The median of three of our higher-energy boundaries stood for a polycrystal. Each was taken in its easiest direction, though a real polycrystal needs the harder ones too.", "clean_boundary": {"method": "r²SCAN", "crystal": "fcc", "sigma": 5, "disorientation_deg": 36.87, "energy_J_m2": 0.972, "excess_volume_A": 0.33, "work_of_separation_J_m2": 2.82, "roomiest_hole_radius_A": 2.03, "roomiest_hole_radius_in_the_bulk_A": 1.79, "repeat_in_coincidence_cells": 1, "found_by": "A search of 1,189 trials on interatomic potentials, ranked by the learned PET-MAD, varied the grains' slide, the boundary's number of atoms and its repeat, at the crystal's composition. r²SCAN relaxed the lowest candidates, and this is the lowest of those that ended soundly, or the simplest that ties with it."}, "in_the_perfect_crystal": [{"defect": "the Cu vacancy", "searched": {"PET-MAD": {"starts": 5, "forms": 1, "paths": 1}, "r²SCAN": {"forms": 1, "paths": 1}}, "forms": [{"form": "A", "emptiest_Cu_site_before_it_was_emptied": {"neighbours_A": {"Cu": [2.53, 2.53, 2.53, 2.53, 2.53, 2.53, 2.53, 2.53, 2.53, 2.53, 2.53, 2.53]}, "next_atom_beyond_those_A": 3.58, "Voronoi_volume_A3": 11.4}, "nearest_atom_to_that_site_now_A": 2.5, "over_the_lowest_form_eV": {"r²SCAN": 0.0}}], "formation_energy_eV": {"r²SCAN": 1.16, "PBEsol": 1.26, "RPBE": 1.01}, "main_hops": [{"hop": 1, "between_forms": ["A", "A"], "atoms_that_move_A": [["Cu", 2.47]], "Cu_at_the_top": {"neighbours_A": {"Cu": [2.34, 2.34, 2.34, 2.34, 2.71, 2.72, 2.72, 2.72]}, "next_atom_beyond_those_A": 3.31, "Voronoi_volume_A3": 14.4, "Bader_charge_e": 0.08}, "top_over_its_two_ends_eV": {"r²SCAN": [0.8, 0.8]}, "top_over_the_lowest_form_eV": {"r²SCAN": 0.8}}], "lowest_route_in_any_direction": {"hops_in_a_repeat": 1, "repeat_A": 2.53, "highest_hop": 1, "migration_barrier_eV": {"r²SCAN": 0.8, "PBEsol": 0.81, "RPBE": 0.69}}}, {"defect": "the Cu interstitial", "searched": {"PET-MAD": {"starts": 36, "forms": 2, "paths": 381}, "r²SCAN": {"forms": 1, "paths": 1, "further_tops_looked_at": 4}}, "forms": [{"form": "A", "Cu_atom_farthest_off_a_site": {"neighbours_A": {"Cu": [2.1, 2.23, 2.23, 2.23, 2.23, 2.5, 2.64, 2.64, 2.64, 2.64]}, "next_atom_beyond_those_A": 3.61, "Voronoi_volume_A3": 10.1, "from_the_nearest_Cu_site_A": 1.05, "Bader_charge_e": -0.12}, "host_atoms_well_off_their_sites": 2, "over_the_lowest_form_eV": {"r²SCAN": 0.0}}], "formation_energy_eV": {"r²SCAN": 3.5, "PBEsol": 3.62, "RPBE": 3.05}, "main_hops": [{"hop": 1, "between_forms": ["A", "A"], "atoms_that_move_A": [["Cu", 1.7], ["Cu", 1.7], ["Cu", 1.02], ["Cu", 1.01]], "Cu_at_the_top": {"neighbours_A": {"Cu": [2.13, 2.14, 2.21, 2.21, 2.32, 2.32, 2.59, 2.59]}, "next_atom_beyond_those_A": 3.11, "Voronoi_volume_A3": 10.1, "Bader_charge_e": -0.12}, "top_over_its_two_ends_eV": {"r²SCAN": [0.13, 0.13]}, "top_over_the_lowest_form_eV": {"r²SCAN": 0.13}}], "lowest_route_in_any_direction": {"hops_in_a_repeat": 2, "repeat_A": 7.15, "highest_hop": 1, "migration_barrier_eV": {"r²SCAN": 0.13, "PBEsol": 0.14, "RPBE": 0.12}}}], "at_the_boundary": [{"defect": "the Cu vacancy", "searched": {"PET-MAD": {"starts": 41, "forms": 9, "paths": 35}, "r²SCAN": {"forms": 8, "paths": 4, "further_tops_looked_at": 1}}, "forms": [{"form": "A", "emptiest_Cu_site_before_it_was_emptied": {"height_A": 1.15, "neighbours_A": {"Cu": [2.29, 2.42, 2.44, 2.44, 2.44, 2.51, 2.52, 2.52, 2.65, 2.65]}, "next_atom_beyond_those_A": 3.43, "Voronoi_volume_A3": 11.9}, "nearest_atom_to_that_site_now_A": 1.92, "over_the_lowest_form_eV": {"r²SCAN": 0.0}}, {"form": "B", "emptiest_Cu_site_before_it_was_emptied": {"height_A": 0.0, "neighbours_A": {"Cu": [2.41, 2.41, 2.43, 2.43, 2.43, 2.43, 2.51, 2.51, 2.56, 2.56]}, "next_atom_beyond_those_A": 3.46, "Voronoi_volume_A3": 11.4}, "nearest_atom_to_that_site_now_A": 2.28, "over_the_lowest_form_eV": {"r²SCAN": 0.16}}, {"form": "C", "emptiest_Cu_site_before_it_was_emptied": {"height_A": 2.71, "neighbours_A": {"Cu": [2.44, 2.44, 2.5, 2.51, 2.51, 2.52, 2.52, 2.54, 2.56, 2.56, 2.56, 2.89]}, "next_atom_beyond_those_A": 3.55, "Voronoi_volume_A3": 11.6}, "nearest_atom_to_that_site_now_A": 2.05, "over_the_lowest_form_eV": {"r²SCAN": 0.3}}, {"form": "D", "emptiest_Cu_site_before_it_was_emptied": {"height_A": 1.56, "neighbours_A": {"Cu": [2.43, 2.43, 2.52, 2.52, 2.53, 2.53, 2.53, 2.55, 2.55, 2.56, 2.82, 3.13]}, "next_atom_beyond_those_A": 3.55, "Voronoi_volume_A3": 12.2}, "nearest_atom_to_that_site_now_A": 2.2, "over_the_lowest_form_eV": {"r²SCAN": 0.34}}, {"form": "E", "emptiest_Cu_site_before_it_was_emptied": {"height_A": 2.1, "neighbours_A": {"Cu": [2.41, 2.42, 2.51, 2.51, 2.53, 2.53, 2.55, 2.55, 2.55, 2.55, 2.83, 2.83]}, "next_atom_beyond_those_A": 3.56, "Voronoi_volume_A3": 11.8}, "nearest_atom_to_that_site_now_A": 2.03, "over_the_lowest_form_eV": {"r²SCAN": 0.36}}, {"form": "F", "emptiest_Cu_site_before_it_was_emptied": {"height_A": 3.83, "neighbours_A": {"Cu": [2.5, 2.51, 2.51, 2.52, 2.52, 2.53, 2.53, 2.54, 2.54, 2.54, 2.55, 2.55]}, "next_atom_beyond_those_A": 3.58, "Voronoi_volume_A3": 11.4}, "nearest_atom_to_that_site_now_A": 2.45, "over_the_lowest_form_eV": {"r²SCAN": 0.47}}, {"form": "G", "emptiest_Cu_site_before_it_was_emptied": {"height_A": 3.29, "neighbours_A": {"Cu": [2.44, 2.51, 2.51, 2.51, 2.52, 2.52, 2.54, 2.55, 2.55, 2.55, 2.56, 2.56]}, "next_atom_beyond_those_A": 3.46, "Voronoi_volume_A3": 11.4}, "nearest_atom_to_that_site_now_A": 2.29, "over_the_lowest_form_eV": {"r²SCAN": 0.49}}], "formation_energy_eV": {"r²SCAN": 0.68, "PBEsol": 0.73, "RPBE": 0.57}, "main_hops": [{"hop": 1, "between_forms": ["A", "E"], "atoms_that_move_A": [["Cu", 1.89]], "Cu_at_the_top": {"height_A": 1.3, "neighbours_A": {"Cu": [2.36, 2.36, 2.38, 2.52, 2.52, 2.61, 2.65]}, "next_atom_beyond_those_A": 2.96, "Voronoi_volume_A3": 14.1, "Bader_charge_e": 0.0}, "top_over_its_two_ends_eV": {"r²SCAN": [0.36, 0.01]}, "top_over_the_lowest_form_eV": {"r²SCAN": 0.36}}, {"hop": 2, "between_forms": ["A", "D"], "atoms_that_move_A": [["Cu", 2.49]], "Cu_at_the_top": {"height_A": 1.11, "neighbours_A": {"Cu": [2.32, 2.33, 2.4, 2.4, 2.57, 2.7, 2.72, 2.8]}, "next_atom_beyond_those_A": 2.92, "Voronoi_volume_A3": 14.0, "Bader_charge_e": 0.01}, "top_over_its_two_ends_eV": {"r²SCAN": [0.47, 0.13]}, "top_over_the_lowest_form_eV": {"r²SCAN": 0.47}}, {"hop": 3, "between_forms": ["B", "D"], "atoms_that_move_A": [["Cu", 2.05]], "Cu_at_the_top": {"height_A": 0.54, "neighbours_A": {"Cu": [2.38, 2.39, 2.4, 2.55, 2.58, 2.6, 2.63, 2.83]}, "next_atom_beyond_those_A": 3.01, "Voronoi_volume_A3": 14.6, "Bader_charge_e": 0.06}, "top_over_its_two_ends_eV": {"r²SCAN": [0.34, 0.15]}, "top_over_the_lowest_form_eV": {"r²SCAN": 0.5}}, {"hop": 4, "between_forms": ["B", "E"], "atoms_that_move_A": [["Cu", 1.98]], "Cu_at_the_top": {"height_A": 0.96, "neighbours_A": {"Cu": [2.37, 2.38, 2.44, 2.44, 2.46]}, "next_atom_beyond_those_A": 2.89, "Voronoi_volume_A3": 14.5, "Bader_charge_e": 0.05}, "top_over_its_two_ends_eV": {"r²SCAN": [0.42, 0.23]}, "top_over_the_lowest_form_eV": {"r²SCAN": 0.58}}], "lowest_route_along_[001]": {"hops_in_a_repeat": 2, "repeat_A": {"[001]": 3.58, "[1-30]": 0.0}, "highest_hop": 2, "migration_barrier_eV": {"r²SCAN": 0.47, "PBEsol": 0.49, "RPBE": 0.41}}, "lowest_route_along_[1-30]": {"hops_in_a_repeat": 4, "repeat_A": {"[001]": 3.58, "[1-30]": 5.65}, "highest_hop": 4, "migration_barrier_eV": {"r²SCAN": 0.58, "PBEsol": 0.58, "RPBE": 0.51}}}, {"defect": "the Cu interstitial", "searched": {"PET-MAD": {"starts": 95, "forms": 9, "paths": 32}, "r²SCAN": {"forms": 7, "paths": 2, "further_tops_looked_at": 1}}, "forms": [{"form": "A", "Cu_atom_farthest_off_a_site": {"height_A": 0.01, "neighbours_A": {"Cu": [2.3, 2.31, 2.31, 2.34, 2.34, 2.35, 2.35, 2.52, 2.52, 2.76, 2.78]}, "next_atom_beyond_those_A": 3.74, "Voronoi_volume_A3": 10.2, "from_the_nearest_Cu_site_A": 1.96, "Bader_charge_e": -0.12}, "host_atoms_well_off_their_sites": 1, "over_the_lowest_form_eV": {"r²SCAN": 0.0}}, {"form": "B", "Cu_atom_farthest_off_a_site": {"height_A": 1.66, "neighbours_A": {"Cu": [2.33, 2.38, 2.38, 2.42, 2.45, 2.48, 2.55, 2.57, 2.67, 2.76, 3.01]}, "next_atom_beyond_those_A": 3.37, "Voronoi_volume_A3": 11.9, "from_the_nearest_Cu_site_A": 1.41, "Bader_charge_e": -0.03}, "host_atoms_well_off_their_sites": 4, "over_the_lowest_form_eV": {"r²SCAN": 0.47}}, {"form": "C", "Cu_atom_farthest_off_a_site": {"height_A": 1.22, "neighbours_A": {"Cu": [2.18, 2.28, 2.3, 2.3, 2.33, 2.5, 2.5, 2.53, 2.54, 2.72]}, "next_atom_beyond_those_A": 3.53, "Voronoi_volume_A3": 10.5, "from_the_nearest_Cu_site_A": 1.26, "Bader_charge_e": -0.11}, "host_atoms_well_off_their_sites": 2, "over_the_lowest_form_eV": {"r²SCAN": 0.69}}, {"form": "D", "Cu_atom_farthest_off_a_site": {"height_A": 0.01, "neighbours_A": {"Cu": [2.16, 2.25, 2.31, 2.32, 2.37, 2.38, 2.5]}, "next_atom_beyond_those_A": 2.8, "Voronoi_volume_A3": 11.4, "from_the_nearest_Cu_site_A": 1.09, "Bader_charge_e": -0.07}, "host_atoms_well_off_their_sites": 2, "over_the_lowest_form_eV": {"r²SCAN": 1.19}}, {"form": "E", "Cu_atom_farthest_off_a_site": {"height_A": 0.66, "neighbours_A": {"Cu": [2.21, 2.25, 2.3, 2.31, 2.34, 2.37, 2.59, 2.62, 2.83]}, "next_atom_beyond_those_A": 3.45, "Voronoi_volume_A3": 11.2, "from_the_nearest_Cu_site_A": 1.38, "Bader_charge_e": -0.11}, "host_atoms_well_off_their_sites": 3, "over_the_lowest_form_eV": {"r²SCAN": 1.34}}, {"form": "F", "Cu_atom_farthest_off_a_site": {"height_A": 0.51, "neighbours_A": {"Cu": [2.36, 2.39, 2.4, 2.43, 2.45, 2.48, 2.5, 2.54, 2.62, 2.66, 2.67]}, "next_atom_beyond_those_A": 3.2, "Voronoi_volume_A3": 11.4, "from_the_nearest_Cu_site_A": 1.46, "Bader_charge_e": -0.02}, "host_atoms_well_off_their_sites": 8, "over_the_lowest_form_eV": {"r²SCAN": 1.44}}, {"form": "G", "Cu_atom_farthest_off_a_site": {"height_A": 1.15, "neighbours_A": {"Cu": [2.18, 2.25, 2.27, 2.36, 2.41, 2.41, 2.48, 2.66]}, "next_atom_beyond_those_A": 2.95, "Voronoi_volume_A3": 11.4, "from_the_nearest_Cu_site_A": 1.32, "Bader_charge_e": -0.07}, "host_atoms_well_off_their_sites": 4, "over_the_lowest_form_eV": {"r²SCAN": 2.02}}], "formation_energy_eV": {"r²SCAN": 0.31, "PBEsol": 0.3, "RPBE": 0.27}, "main_hops": [{"hop": 1, "between_forms": ["A", "A"], "atoms_that_move_A": [["Cu", 2.02], ["Cu", 2.02]], "Cu_at_the_top": {"height_A": 0.53, "neighbours_A": {"Cu": [2.3, 2.31, 2.35, 2.39, 2.46, 2.5, 2.52, 2.63, 2.75, 2.79]}, "next_atom_beyond_those_A": 3.04, "Voronoi_volume_A3": 11.7, "Bader_charge_e": -0.03}, "top_over_its_two_ends_eV": {"r²SCAN": [0.31, 0.31]}, "top_over_the_lowest_form_eV": {"r²SCAN": 0.31}}, {"hop": 2, "between_forms": ["A", "A"], "atoms_that_move_A": [["Cu", 2.53], ["Cu", 2.02], ["Cu", 1.92]], "Cu_at_the_top": {"height_A": 1.06, "neighbours_A": {"Cu": [2.33, 2.33, 2.34, 2.37, 2.37, 2.39, 2.5, 2.72]}, "next_atom_beyond_those_A": 2.92, "Voronoi_volume_A3": 12.2, "Bader_charge_e": -0.02}, "top_over_its_two_ends_eV": {"r²SCAN": [0.68, 0.68]}, "top_over_the_lowest_form_eV": {"r²SCAN": 0.68}}], "lowest_route_along_[001]": {"hops_in_a_repeat": 1, "repeat_A": {"[001]": 3.58, "[1-30]": 0.0}, "highest_hop": 1, "migration_barrier_eV": {"r²SCAN": 0.31, "PBEsol": 0.31, "RPBE": 0.27}}, "lowest_route_along_[1-30]": {"hops_in_a_repeat": 1, "repeat_A": {"[001]": 0.0, "[1-30]": 5.65}, "highest_hop": 2, "migration_barrier_eV": {"r²SCAN": 0.68, "PBEsol": 0.73, "RPBE": 0.61}}}], "result": {"in the perfect crystal": {"carried_in_r²SCAN_by": "the Cu vacancy", "activation_energy_eV": {"r²SCAN": 1.96, "PBEsol": 2.07, "RPBE": 1.69}}, "along [001]": {"carried_in_r²SCAN_by": "the Cu interstitial", "activation_energy_eV": {"r²SCAN": 0.62, "PBEsol": 0.61, "RPBE": 0.54}}, "along [1-30]": {"carried_in_r²SCAN_by": "the Cu interstitial", "activation_energy_eV": {"r²SCAN": 0.99, "PBEsol": 1.04, "RPBE": 0.88}}, "easiest_direction_less_the_perfect_crystal_eV": {"r²SCAN": -1.35, "PBEsol": -1.46, "RPBE": -1.15}, "agreement": "The methods agree on the sign. In r²SCAN, PBEsol and RPBE the activation energy is lower along the boundary. They span 0.31 eV, or 21% of the largest.", "log10_rates": {"about": "The common logarithm of (kT/h) exp(−E/kT), per second, with that activation energy as E. The prefactor is assumed, and entropies and correlation are left out, so it may be off by a few powers of ten.", "at_100_C": {"easiest direction": {"r²SCAN": 4.5, "PBEsol": 4.7, "RPBE": 5.6, "spread": 1.1}, "perfect crystal": {"r²SCAN": -13.6, "PBEsol": -15.1, "RPBE": -9.9, "spread": 5.2}}, "at_400_C": {"easiest direction": {"r²SCAN": 8.5, "PBEsol": 8.6, "RPBE": 9.1, "spread": 0.6}, "perfect crystal": {"r²SCAN": -1.5, "PBEsol": -2.4, "RPBE": 0.5, "spread": 2.9}}}}, "structures": {"of": "the Cu interstitial, at the boundary, relaxed in r²SCAN", "cell_A": [[7.1513, 5.6536, 0.0], [-7.1513, 5.6536, 0.0], [0.0, 0.0, 23.2678]], "boundary_at_z_A": 11.63, "symbols": "Cu Cu Cu Cu Cu Cu Cu Cu Cu Cu Cu Cu Cu Cu Cu Cu Cu Cu Cu Cu Cu Cu Cu Cu Cu Cu Cu Cu Cu Cu Cu Cu Cu Cu Cu Cu Cu Cu Cu Cu Cu Cu Cu Cu Cu Cu Cu Cu Cu Cu Cu Cu Cu Cu Cu Cu Cu Cu Cu Cu Cu Cu Cu Cu Cu Cu Cu Cu Cu Cu Cu Cu Cu Cu Cu Cu Cu Cu Cu Cu Cu Cu Cu Cu Cu Cu Cu Cu Cu Cu Cu Cu Cu Cu Cu Cu Cu Cu Cu Cu Cu Cu Cu Cu Cu Cu Cu Cu Cu Cu Cu Cu Cu Cu Cu Cu Cu Cu Cu Cu Cu Cu Cu Cu Cu Cu Cu Cu Cu Cu Cu Cu Cu Cu Cu Cu Cu Cu Cu Cu Cu Cu Cu Cu Cu Cu Cu Cu Cu Cu Cu Cu Cu Cu Cu Cu Cu Cu Cu Cu Cu", "lowest_form_A": [[-0.89, 10.37, 0.0], [-2.68, 6.55, 0.0], [-2.68, 8.78, 1.15], [-0.89, 7.06, 1.56], [-0.89, 7.06, 21.7], [-2.68, 8.78, 22.12], [2.68, 4.71, 0.0], [0.89, 0.9, 0.0], [0.89, 3.13, 1.15], [2.68, 1.4, 1.56], [2.68, 1.4, 21.7], [0.89, 3.13, 22.12], [2.68, 10.37, 0.0], [0.89, 6.55, 0.0], [0.89, 8.78, 1.15], [2.68, 7.06, 1.56], [2.68, 7.06, 21.7], [0.89, 8.78, 22.12], [6.26, 10.37, 0.0], [4.47, 6.55, 0.0], [4.47, 8.78, 1.15], [6.26, 7.06, 1.56], [6.26, 7.06, 21.7], [4.47, 8.78, 22.12], [-2.68, 11.01, 2.09], [-0.89, 9.35, 2.69], [-2.68, 7.61, 3.27], [-0.89, 5.93, 3.81], [-2.68, 9.89, 4.38], [-0.89, 8.19, 4.95], [-2.68, 6.5, 5.49], [-0.91, 10.46, 6.08], [-2.68, 8.75, 6.65], [-0.9, 7.05, 7.19], [-2.68, 11.02, 7.82], [-0.91, 9.32, 8.33], [-2.68, 7.57, 8.94], [-0.85, 5.95, 9.5], [-2.68, 9.83, 10.08], [-0.84, 8.14, 10.48], [-2.68, 6.64, 11.63], [-0.84, 8.14, 12.79], [-2.68, 9.84, 13.18], [-0.85, 5.95, 13.77], [-2.68, 7.57, 14.33], [-0.91, 9.33, 14.94], [-2.68, 11.03, 15.45], [-0.9, 7.06, 16.07], [-2.68, 8.76, 16.62], [-0.91, 10.46, 17.19], [-2.68, 6.5, 17.78], [-0.89, 8.2, 18.32], [-2.68, 9.89, 18.89], [-0.89, 5.93, 19.45], [-2.68, 7.61, 20.0], [-0.89, 9.35, 20.57], [-2.68, 11.01, 21.17], [0.9, 5.36, 2.09], [2.68, 3.7, 2.69], [0.89, 1.95, 3.28], [2.68, 0.28, 3.81], [0.9, 4.24, 4.38], [2.68, 2.54, 4.95], [0.88, 0.84, 5.53], [2.7, 4.8, 6.08], [0.9, 3.1, 6.62], [2.7, 1.4, 7.19], [0.91, 5.36, 7.76], [2.7, 3.67, 8.33], [0.92, 1.94, 8.83], [2.65, 0.29, 9.5], [0.9, 4.26, 10.02], [2.63, 2.49, 10.48], [0.96, 0.85, 11.63], [2.63, 4.68, 11.63], [2.64, 2.49, 12.79], [0.9, 4.26, 13.24], [2.64, 0.3, 13.77], [0.93, 1.94, 14.44], [2.7, 3.68, 14.94], [0.91, 5.36, 15.5], [2.7, 1.4, 16.07], [0.9, 3.11, 16.64], [2.7, 4.8, 17.19], [0.88, 0.84, 17.74], [2.68, 2.54, 18.32], [0.9, 4.24, 18.89], [2.68, 0.28, 19.45], [0.89, 1.96, 19.98], [2.68, 3.7, 20.57], [0.9, 5.36, 21.18], [0.89, 11.01, 2.09], [2.68, 9.35, 2.7], [0.9, 7.61, 3.28], [2.69, 5.93, 3.82], [0.89, 9.89, 4.38], [2.69, 8.19, 4.96], [0.91, 6.49, 5.53], [2.68, 10.45, 6.06], [0.89, 8.76, 6.62], [2.71, 7.06, 7.24], [0.88, 11.01, 7.76], [2.67, 9.34, 8.31], [0.87, 7.59, 8.83], [2.69, 5.91, 9.52], [0.9, 9.91, 10.02], [2.5, 8.12, 10.46], [0.84, 6.5, 11.64], [2.73, 10.38, 11.63], [2.49, 8.13, 12.81], [0.9, 9.92, 13.24], [2.69, 5.92, 13.74], [0.87, 7.6, 14.44], [2.67, 9.35, 14.96], [0.88, 11.01, 15.5], [2.71, 7.06, 16.02], [0.89, 8.76, 16.64], [2.68, 10.46, 17.2], [0.91, 6.49, 17.74], [2.69, 8.19, 18.3], [0.89, 9.9, 18.89], [2.69, 5.93, 19.45], [0.9, 7.61, 19.98], [2.68, 9.35, 20.57], [0.89, 11.01, 21.18], [4.47, 11.01, 2.1], [6.26, 9.35, 2.7], [4.47, 7.61, 3.28], [6.26, 5.93, 3.82], [4.47, 9.89, 4.38], [6.25, 8.19, 4.96], [4.47, 6.49, 5.53], [6.27, 10.45, 6.06], [4.47, 8.75, 6.66], [6.23, 7.06, 7.24], [4.47, 11.04, 7.71], [6.28, 9.34, 8.31], [4.47, 7.63, 9.02], [6.26, 5.91, 9.52], [4.47, 10.04, 9.88], [6.45, 8.13, 10.45], [4.47, 8.55, 11.64], [6.22, 10.37, 11.63], [6.46, 8.13, 12.81], [4.47, 10.06, 13.39], [6.26, 5.92, 13.74], [4.47, 7.63, 14.24], [6.27, 9.35, 14.96], [4.47, 11.05, 15.56], [6.23, 7.06, 16.02], [4.47, 8.75, 16.6], [6.27, 10.46, 17.2], [4.47, 6.49, 17.74], [6.25, 8.19, 18.3], [4.47, 9.89, 18.88], [6.26, 5.93, 19.45], [4.47, 7.61, 19.98], [6.26, 9.35, 20.57], [4.47, 11.01, 21.17], [-2.68, 11.9, 11.6], [-0.83, 10.33, 11.63]], "top_of_the_easiest_route_A": [[-0.89, 10.37, 0.0], [-2.68, 6.55, 0.0], [-2.68, 8.78, 1.15], [-0.89, 7.06, 1.56], [-0.89, 7.06, 21.7], [-2.68, 8.78, 22.12], [2.68, 4.71, 0.0], [0.89, 0.9, 0.0], [0.89, 3.13, 1.15], [2.68, 1.4, 1.56], [2.68, 1.4, 21.7], [0.89, 3.13, 22.12], [2.68, 10.37, 0.0], [0.89, 6.55, 0.0], [0.89, 8.78, 1.15], [2.68, 7.06, 1.56], [2.68, 7.06, 21.7], [0.89, 8.78, 22.12], [6.26, 10.37, 0.0], [4.47, 6.55, 0.0], [4.47, 8.78, 1.15], [6.26, 7.06, 1.56], [6.26, 7.06, 21.7], [4.47, 8.78, 22.12], [-2.68, 11.0, 2.09], [-0.89, 9.32, 2.7], [-2.68, 7.57, 3.27], [-0.89, 5.89, 3.8], [-2.68, 9.84, 4.38], [-0.89, 8.13, 4.96], [-2.67, 6.42, 5.5], [-0.89, 10.37, 6.08], [-2.68, 8.66, 6.64], [-0.89, 6.96, 7.22], [-2.7, 10.89, 7.76], [-0.89, 9.19, 8.31], [-2.7, 7.49, 8.92], [-0.89, 5.85, 9.5], [-2.73, 9.71, 10.04], [-0.89, 8.06, 10.47], [-2.68, 6.63, 11.65], [-0.88, 8.21, 12.78], [-2.64, 10.0, 13.17], [-0.89, 6.06, 13.8], [-2.67, 7.68, 14.36], [-0.89, 9.45, 14.89], [-2.62, 11.14, 15.43], [-0.89, 7.16, 16.06], [-2.66, 8.85, 16.61], [-0.89, 10.53, 17.17], [-2.68, 6.57, 17.76], [-0.89, 8.26, 18.32], [-2.67, 9.94, 18.89], [-0.89, 5.97, 19.45], [-2.68, 7.64, 19.99], [-0.89, 9.38, 20.58], [-2.68, 11.02, 21.17], [0.9, 5.34, 2.08], [2.68, 3.67, 2.7], [0.89, 1.92, 3.28], [2.68, 0.23, 3.81], [0.9, 4.19, 4.36], [2.69, 2.48, 4.94], [0.9, 0.76, 5.51], [2.68, 4.72, 6.06], [0.9, 3.02, 6.6], [2.7, 1.3, 7.18], [0.89, 5.27, 7.76], [2.66, 3.56, 8.32], [0.93, 1.81, 8.82], [2.72, 0.15, 9.46], [0.82, 4.12, 10.02], [2.6, 2.38, 10.51], [0.95, 0.58, 11.26], [2.58, 4.68, 11.6], [2.74, 2.62, 12.83], [0.96, 4.57, 13.36], [2.57, 0.41, 13.71], [0.9, 2.13, 14.42], [2.74, 3.82, 14.96], [0.91, 5.49, 15.55], [2.68, 1.5, 16.04], [0.9, 3.21, 16.63], [2.71, 4.89, 17.19], [0.88, 0.91, 17.72], [2.68, 2.6, 18.3], [0.9, 4.3, 18.89], [2.67, 0.32, 19.45], [0.89, 1.99, 19.98], [2.68, 3.72, 20.57], [0.9, 5.37, 21.17], [0.89, 11.0, 2.09], [2.68, 9.32, 2.7], [0.89, 7.57, 3.27], [2.68, 5.89, 3.81], [0.89, 9.84, 4.38], [2.68, 8.13, 4.94], [0.89, 6.42, 5.5], [2.69, 10.37, 6.06], [0.9, 8.66, 6.64], [2.67, 6.96, 7.18], [0.92, 10.89, 7.76], [2.71, 9.22, 8.31], [0.93, 7.49, 8.92], [2.64, 5.81, 9.47], [0.95, 9.71, 10.04], [2.78, 8.04, 10.51], [0.91, 6.62, 11.63], [2.8, 10.34, 11.6], [2.64, 8.27, 12.83], [0.87, 10.0, 13.17], [2.8, 6.07, 13.7], [0.9, 7.68, 14.36], [2.64, 9.47, 14.96], [0.84, 11.14, 15.43], [2.7, 7.15, 16.04], [0.88, 8.85, 16.61], [2.66, 10.54, 17.19], [0.9, 6.57, 17.76], [2.68, 8.26, 18.3], [0.89, 9.94, 18.89], [2.69, 5.97, 19.45], [0.9, 7.64, 19.99], [2.68, 9.38, 20.57], [0.89, 11.02, 21.17], [4.47, 11.0, 2.08], [6.26, 9.32, 2.7], [4.47, 7.57, 3.28], [6.26, 5.88, 3.82], [4.47, 9.84, 4.36], [6.26, 8.13, 4.94], [4.47, 6.42, 5.51], [6.26, 10.38, 6.04], [4.47, 8.67, 6.6], [6.26, 6.96, 7.19], [4.49, 10.92, 7.76], [6.26, 9.25, 8.24], [4.44, 7.46, 8.82], [6.26, 5.73, 9.41], [4.55, 9.77, 10.01], [6.26, 7.94, 10.27], [5.01, 8.33, 12.16], [6.26, 10.44, 11.7], [7.53, 8.33, 12.15], [4.41, 10.22, 13.36], [6.26, 6.27, 13.47], [4.47, 7.78, 14.42], [6.26, 9.44, 14.86], [4.46, 11.14, 15.55], [6.26, 7.17, 16.02], [4.47, 8.86, 16.63], [6.26, 10.53, 17.18], [4.48, 6.56, 17.72], [6.26, 8.26, 18.3], [4.47, 9.95, 18.89], [6.26, 5.97, 19.44], [4.47, 7.64, 19.98], [6.26, 9.38, 20.57], [4.47, 11.02, 21.17], [-2.73, 11.9, 11.26], [-0.89, 10.3, 11.56]]}, "run_times": ["search for forms and paths on the learned potential PET-MAD, 2 runs (159 to 161 atoms): 300 to 915 s each on 16 vCPUs (AMD EPYC, Intel Xeon).", "r²SCAN relaxations of forms, paths and saddles in the DFT code, 17 runs (107 to 161 atoms): 63 to 1,547 s each on 8 vCPUs (AMD EPYC).", "search for forms and paths on the learned potential PET-MAD, 11 runs (107 to 161 atoms): 2 to 1,938 s each on 8 vCPUs (AMD EPYC, Intel Xeon).", "r²SCAN single point, with a search for lower electronic states, in the DFT code, 17 runs (107 to 161 atoms): 30 to 70 s each on one H200.", "r²SCAN single point, with a search for lower electronic states, in the DFT code, 7 runs (109 to 161 atoms): 38 to 60 s each on one H100.", "PBEsol stresses of the perfect crystal, for its lattice, in the DFT code (1 atoms): 4 s on 16 vCPUs (AMD EPYC).", "PBEsol single point, with a search for lower electronic states, in the DFT code, 5 runs (159 to 161 atoms): 25 to 34 s each on one H200.", "PBEsol single point, with a search for lower electronic states, in the DFT code (159 atoms): 25 s on one H100.", "RPBE stresses of the perfect crystal, for its lattice, in the DFT code (1 atoms): 5 s on 16 vCPUs (AMD EPYC).", "RPBE single point, with a search for lower electronic states, in the DFT code, 6 runs (159 to 161 atoms): 27 to 38 s each on one H200.", "r²SCAN single point, with a search for lower electronic states, in the DFT code, 2 runs (108 to 160 atoms): 371 to 796 s each on 16 vCPUs (AMD EPYC).", "PBEsol single point, with a search for lower electronic states, in the DFT code (160 atoms): 453 s on 16 vCPUs (AMD EPYC).", "RPBE single point, with a search for lower electronic states, in the DFT code (160 atoms): 482 s on 16 vCPUs (AMD EPYC).", "PBEsol single point, with a search for lower electronic states, in the DFT code, 5 runs (107 to 109 atoms): 311 to 353 s each on 8 vCPUs (AMD EPYC).", "RPBE single point, with a search for lower electronic states, in the DFT code, 5 runs (107 to 109 atoms): 325 to 378 s each on 8 vCPUs (AMD EPYC)."]}